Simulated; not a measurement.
{"property": "nucleation of a metal on a surface: a small cluster, flat against heaped", "metal": "Zn", "atoms": 2, "substrate": "bare RuO₂(110)", "series": ["Zn clusters on bare RuO₂(110), by the number of atoms", "Clusters of 2 atoms on bare RuO₂(110), by the metal", "Clusters of 2 Zn atoms, by the substrate"], "slab": "The slab was cut from the bulk crystal, with 3 trilayers. The lowest is held at the bulk's places. Its cell has 108 atoms. This slab's lowest state is magnetic in r²SCAN+rVV10, and more weakly so in RPBE, which wasn't checked against a measurement.", "method": "Plane-wave PAW DFT, with a dipole correction, a 3×3 k-mesh and 0.15 eV of Gaussian smearing, from which the energies are extrapolated to none. PBEsol (cutoff 510 eV) chose the structures. r²SCAN+rVV10 (570 eV) and RPBE (510 eV) relaxed those again wherever they give a value, with no wider search. All are on r²SCAN+rVV10's lattice. In the DFT code each final energy had a search for lower electronic states with collinear spins, which doesn't try every magnetic order. There is no spin–orbit, zero-point or thermal term, and no vibrations were calculated. The free atom is in each method's lowest state, which needn't be the real atom's.", "search": "The learned potentials PET-MAD-S v1.6.0 and PET-OMat-S v1.0.0 (with D3) and a third one relaxed 350 random, grown and altered starts, and any that split or came within 4.3 Å of its periodic image was dropped. PBEsol at 450 eV on a 2×2 k-mesh shifted off Γ began to relax 11 of their low structures, and went on with 2, of which 2 had the full settings. A potential also chose some of the relaxations' steps, but every structure here ends on DFT's own forces (at most 0.06 eV/Å, or 0.08 in the other relaxed methods).", "definitions": "A cluster is heaped if an atom sits on top of others, or stands over 1.2 Å above one and clearly further from the slab, so an upright one counts. Any other is called flat, and can be tilted, puckered or even three-dimensional. Either may be a saddle. One under which a bond of the slab has parted counts apart, as reacted. Reactions, alloying and defects weren't searched for. But for their difference, the energies are of the lower of flat and heaped, and a positive binding is a gain.", "known_errors": "This method missed our own marks against measurements. In r²SCAN+rVV10, dimers' binding on metals had a median error of 47% (0.09 eV; always guessing the measured median gives 34%), too strong in 6 of 14, with the right sign in 10 of 11 changes over 0.1 eV. Lone atoms' binding, nearly all on metals, had a median error of 26% (0.53 eV; always guessing the measured median gives 15%), too strong in 21 of 26, with the right sign in 48 of 62 changes over 0.1 eV. Whether the flat cluster of six is the lower gave the observed wetting in 50 of 59 pairs, and wrongly said 'wets' in 9 and 'does not wet' in 0, while guessing that metals alone are wetted gets 50. No nitride, silica or passivated face was among these. A search of twice the effort from another seed, on 25 random pairs of this sort, ended over 0.1 eV lower for 8 of 129 structures and as much higher for 1 (by at most 1.2 eV, or 11% of that one's binding against free atoms). It found 6 forms that the first hadn't, and missed 3. With a denser mesh (and a metal one layer thicker) or a wider sheet, the binding per atom of 12 clusters of four against free atoms moved by at most 0.09 eV (2%). Heaped less flat moved by at most 0.11 eV (10% of its mean size), but for one case whose new search missed the lowest heap, by 2.0 eV.", "doubts": ["Some of these results are doubtful; see the notes after them."], "energies_eV": {"heaped less flat, for the whole cluster (positive if flat is lower)": {"PBEsol": 1.99, "r²SCAN+rVV10": 1.8, "RPBE": 1.31}, "binding per atom, against lone adatoms": {"PBEsol": 0.59, "r²SCAN+rVV10": 0.62, "RPBE": 0.51}, "binding of the last atom, against a lone adatom": {"PBEsol": 1.17, "r²SCAN+rVV10": 1.25, "RPBE": 1.03}, "energy per atom over the bulk metal": {"PBEsol": -0.2, "r²SCAN+rVV10": -0.21, "RPBE": -0.28}, "binding per atom, against free atoms": {"PBEsol": 1.79, "r²SCAN+rVV10": 1.9, "RPBE": 1.02}}, "agreement_on_the_sign": {"heaped less flat, for the whole cluster (positive if flat is lower)": "all 3 methods agree", "binding per atom, against lone adatoms": "all 3 methods agree"}, "structures_in_PBEsol": {"surface_cell_ang": [[11.25, 0.0], [-4.16, 10.45]], "flat": {"shape": "a line", "raised_atoms": 0, "distances_between_neighbours_ang": [2.5], "each_atom's_nearest_in_the_slab_ang": ["O 1.86", "O 1.86"], "heights_over_the_clean_slab's_highest_atom_but_H_ang": [0.91, 0.91], "largest_move_of_a_slab_atom_but_H_ang": 0.34, "bader_charge_e": 1.34, "atoms'_Hirshfeld_moments_muB": [0.0, 0.0], "moment_of_the_cell_muB": 3.8, "work_function_eV": 4.49, "binding_within_the_cluster_lifted_off_and_frozen_eV": 0.02, "binding_of_that_frozen_cluster_to_the_slab_eV": 3.56, "distance_to_its_periodic_image_ang": 10.1, "atoms_from_its_middle_ang": ["Zn 0.70 1.03 0.00", "Zn -0.70 -1.03 0.00"], "nearest_slab_atoms_ang": ["O -1.69 -2.49 -0.61", "O 1.69 2.49 -0.60", "Ru 0.00 0.00 -2.18", "O 1.99 0.11 -2.10", "O -1.99 -0.11 -2.10", "O 0.63 -1.89 -2.10", "O -0.63 1.89 -2.10", "Ru -3.03 -1.75 -1.99", "Ru -0.51 -3.46 -1.99", "Ru 3.03 1.75 -1.99", "Ru 0.51 3.47 -1.99"]}, "heaped": {"shape": "a line", "raised_atoms": 1, "distances_between_neighbours_ang": [2.42], "each_atom's_nearest_in_the_slab_ang": ["O 1.92, O 1.92", "O 3.93"], "heights_over_the_clean_slab's_highest_atom_but_H_ang": [1.37, 3.79], "largest_move_of_a_slab_atom_but_H_ang": 0.16, "bader_charge_e": 1.0, "atoms'_Hirshfeld_moments_muB": [0.0, 0.0], "moment_of_the_cell_muB": 5.6, "work_function_eV": 3.86, "binding_within_the_cluster_lifted_off_and_frozen_eV": -0.05, "binding_of_that_frozen_cluster_to_the_slab_eV": 1.64, "distance_to_its_periodic_image_ang": 11.3, "atoms_from_its_middle_ang": ["Zn -0.03 -0.01 -1.21", "Zn 0.03 0.01 1.21"], "nearest_slab_atoms_ang": ["O -1.25 0.79 -2.44", "O 1.17 -0.85 -2.45", "Ru -0.04 -0.03 -3.80", "O 1.05 1.58 -3.78", "O -1.13 -1.64 -3.78"]}}, "lone_adatom": {"binding_against_the_free_atom_eV": {"PBEsol": 1.2, "r²SCAN+rVV10": 1.27, "RPBE": 0.5}, "in_PBEsol": {"each_atom's_nearest_in_the_slab_ang": ["O 1.94"], "heights_over_the_clean_slab's_highest_atom_but_H_ang": [0.94], "largest_move_of_a_slab_atom_but_H_ang": 0.22, "bader_charge_e": 0.55, "atoms'_Hirshfeld_moments_muB": [0.0], "moment_of_the_cell_muB": 4.5, "work_function_eV": 5.07}}, "free_atom's_unpaired_electrons": {"PBEsol": 0.0, "r²SCAN+rVV10": 0.0, "RPBE": 0.0}, "bulk_metal_cohesive_energy_eV": {"PBEsol": 1.58, "r²SCAN+rVV10": 1.69, "RPBE": 0.74}, "clean_slab_in_PBEsol": {"work_function_eV": 5.39}, "notes_on_the_results": {"doubts": ["The clean slab is magnetic in PBEsol, r²SCAN+rVV10 and RPBE, which may be an artefact, and the energies there include whatever of that magnetism the metal quenches."]}, "run_times": ["relaxations with a learned potential, and not DFT, 6 runs (109 to 110 atoms): 1 to 13 s each on one shared H100.", "search for a cluster's structures on the learned potential PET-MAD-S v1.6.0, 2 runs (109 to 110 atoms): 203 to 952 s each on 8 vCPUs (AMD EPYC, Intel Xeon).", "search for a cluster's structures on the learned potential PET-OMat-S v1.0.0, 2 runs (109 to 110 atoms): 172 to 735 s each on 8 vCPUs (AMD EPYC).", "PBEsol points of a first look at a cluster, in the DFT code, 6 runs (109 to 110 atoms): 13 to 16 s each on one H100.", "PBEsol points of a first look at a cluster (first steps chosen on PET-OMat-S v1.0.0, corrected to them), in the DFT code, 7 runs (109 to 110 atoms): 20 to 33 s each on one H100.", "PBEsol points of a first look at a cluster (first steps chosen on PET-MAD-S v1.6.0, corrected to them), in the DFT code, 6 runs (109 to 110 atoms): 22 to 35 s each on one H100.", "PBEsol points that relax a cluster (first steps chosen on PET-OMat-S v1.0.0, corrected to them), in the DFT code (110 atoms): 24 s on one H100.", "PBEsol points that relax a cluster, with the search for lower states (first steps chosen on PET-OMat-S v1.0.0, corrected to them), in the DFT code (110 atoms): 59 s on one H100.", "PBEsol points that relax a cluster, with the search for lower states (first steps chosen on PET-MAD-S v1.6.0, corrected to them), in the DFT code (110 atoms): 54 s on one H100.", "r²SCAN+rVV10 points that relax a cluster, with the search for lower states (first steps chosen on PET-OMat-S v1.0.0, corrected to them), in the DFT code (110 atoms): 76 s on one H100.", "RPBE points that relax a cluster, with the search for lower states (first steps chosen on PET-OMat-S v1.0.0, corrected to them), in the DFT code (110 atoms): 63 s on one H100.", "PBEsol single points of a cluster lifted off its slab, with the search for lower states, in the DFT code, 2 runs (2 atoms): 8 s each on one H100.", "r²SCAN+rVV10 points that relax a cluster, with the search for lower states (first steps chosen on PET-MAD-S v1.6.0, corrected to them), in the DFT code (110 atoms): 59 s on one H100.", "RPBE points that relax a cluster, with the search for lower states (first steps chosen on PET-MAD-S v1.6.0, corrected to them), in the DFT code (110 atoms): 51 s on one H100.", "r²SCAN+rVV10 relaxation of a clean slab (108 atoms): 725 s on 16 vCPUs (AMD EPYC).", "PBEsol relaxation of a clean slab, 2 runs (108 atoms): 105 to 591 s each on 16 vCPUs (AMD EPYC).", "test of whether clusters break a slab's bonds, on the learned potential PET-MAD-S v1.6.0 (112 atoms): 230 s on 4 vCPUs (AMD EPYC).", "test of whether clusters break a slab's bonds, on the learned potential PET-OMat-S v1.0.0 (112 atoms): 103 s on 4 vCPUs (Intel Xeon).", "drawing of a cluster's random starts, 14 runs (109 to 114 atoms): 2 to 6 s each on 4 vCPUs (AMD EPYC, Intel Xeon).", "PBEsol points that relax a cluster (first steps chosen on PET-MAD-S v1.6.0, corrected to them), in the DFT code (109 atoms): 36 s on one H100.", "PBEsol points that relax a cluster, in the DFT code (109 atoms): 21 s on one H100.", "PBEsol points that relax a cluster, with the search for lower states, in the DFT code (109 atoms): 51 s on one H100.", "r²SCAN+rVV10 points that relax a cluster, with the search for lower states, in the DFT code (109 atoms): 74 s on one H100.", "RPBE relaxation of a clean slab, 2 runs (108 atoms): 111 to 871 s each on 16 vCPUs (AMD EPYC, Intel Xeon).", "RPBE points that relax a cluster, with the search for lower states, in the DFT code (109 atoms): 79 s on one H100.", "PBEsol single point of a clean slab, with the search for lower states, in the DFT code (108 atoms): 368 s on 16 vCPUs (AMD EPYC).", "PBEsol states of a free atom in the DFT code (1 atoms): 13 s on 8 vCPUs (AMD EPYC).", "PBEsol relaxation of a bulk metal in the DFT code (2 atoms): 9 s on 8 vCPUs (AMD EPYC).", "r²SCAN+rVV10 single point of a clean slab, with the search for lower states, in the DFT code (108 atoms): 645 s on 16 vCPUs (AMD EPYC).", "r²SCAN+rVV10 states of a free atom in the DFT code (1 atoms): 24 s on 8 vCPUs (AMD EPYC).", "r²SCAN+rVV10 relaxation of a bulk metal in the DFT code (2 atoms): 16 s on 8 vCPUs (AMD EPYC).", "RPBE single point of a clean slab, with the search for lower states, in the DFT code (108 atoms): 355 s on 16 vCPUs (AMD EPYC).", "RPBE states of a free atom in the DFT code (1 atoms): 15 s on 8 vCPUs (AMD EPYC).", "RPBE relaxation of a bulk metal in the DFT code (2 atoms): 10 s on 8 vCPUs (AMD EPYC)."]}